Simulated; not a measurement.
{"series": "Ideal strengths of 1T-HfS2", "what_changes": "the load", "about": "These values are gathered from the members' own records, and the series may have further members that aren't given here. A pair of members is compared in the methods that have both. The methods disagree on it if two put it in opposite orders, each by more than any stated margin, and it's otherwise too close to tell if one is within that margin. Signs are counted likewise. A percentage is null where the mean size is within the margin. Agreement between methods doesn't show that they're right.", "quantities": [{"quantity": "the peak stress, in GPa", "methods_and_checks": [{"for": ["tension along [0 0 0 1]", "tension along [1 0 -1 0]", "tension along [2 -1 -1 0]"], "about": "The ideal strength is the first peak of the true stress against the engineering strain, along a path that keeps the cell's periodicity and the symmetry that the load leaves. It is an upper bound for a crystal with no defects, and real ones usually fail far below it. Each functional followed its own path in VASP 6.6.1 (a patched build), but any value of HSE06's is an estimate from a single point. On the cases calculated so far, the main method missed its check against published measurements, most of them taken from abstracts or at second hand: the limit in tension should be at least the strength of the best whiskers, nanowires and sheets, and was 2.4 times that at the median of 31 axes. But it was over 10% below in 5, mostly fcc metals along [1 1 0], whose measurements are themselves doubtful. Over all, the order was right in 84% of the pairs whose measurements differ by over 30%. "}, {"for": ["shear on (0 0 0 1) along [-1 1 0 0]", "shear on (0 0 0 1) along [1 -1 0 0]", "shear on (0 0 0 1) along [2 -1 -1 0]"], "about": "The ideal strength is the first peak of the true stress against the engineering strain, along a path that keeps the cell's periodicity and the symmetry that the load leaves. It is an upper bound for a crystal with no defects, and real ones usually fail far below it. Each functional followed its own path in VASP 6.6.1 (a patched build), but any value of HSE06's is an estimate from a single point. On the cases calculated so far, the main method missed its check against published measurements, most of them taken from abstracts or at second hand: a crystal's lowest limit in shear differed from the stress at an indenter's first pop-in by 38% (1.9 GPa) at the median of 22 crystals, and was the higher in 12, and the order was right in 83% of the pairs whose measurements differ by over 30%. "}], "members": [{"member": "tension along [0 0 0 1]", "r2SCAN+rVV10": 1.49}, {"member": "tension along [1 0 -1 0]", "note": "In r²SCAN+rVV10 the path becomes unstable at about 12.9% strain and 14.4 GPa, which is 80% of its highest stress, by a soft phonon at q = (0, 0.5, 0.5). Beyond that the crystal would leave this path. It may fail there, or turn into a less symmetric form that carries more, which wasn't followed.", "r2SCAN+rVV10": 18.1, "rev-vdW-DF2": 17.1, "optB88-vdW": 16.7, "HSE06": 17.7}, {"member": "tension along [2 -1 -1 0]", "note": "In r²SCAN+rVV10 the path becomes unstable at about 14.5% strain and 14.9 GPa, which is 73% of its highest stress, by a soft phonon at Γ. Beyond that the crystal would leave this path. It may fail there, or turn into a less symmetric form that carries more, which wasn't followed.", "r2SCAN+rVV10": 20.4, "rev-vdW-DF2": 18.2, "optB88-vdW": 18.6, "HSE06": 24.2}, {"member": "shear on (0 0 0 1) along [-1 1 0 0]"}, {"member": "shear on (0 0 0 1) along [1 -1 0 0]", "r2SCAN+rVV10": 0.45}, {"member": "shear on (0 0 0 1) along [2 -1 -1 0]", "r2SCAN+rVV10": 0.52, "optB88-vdW": 0.5}]}, {"quantity": "the strain at the peak, in per cent", "methods_and_checks": [{"for": ["tension along [0 0 0 1]", "tension along [1 0 -1 0]", "tension along [2 -1 -1 0]"], "about": "The ideal strength is the first peak of the true stress against the engineering strain, along a path that keeps the cell's periodicity and the symmetry that the load leaves. It is an upper bound for a crystal with no defects, and real ones usually fail far below it. Each functional followed its own path in VASP 6.6.1 (a patched build), but any value of HSE06's is an estimate from a single point. On the cases calculated so far, the main method missed its check against published measurements, most of them taken from abstracts or at second hand: the limit in tension should be at least the strength of the best whiskers, nanowires and sheets, and was 2.4 times that at the median of 31 axes. But it was over 10% below in 5, mostly fcc metals along [1 1 0], whose measurements are themselves doubtful. Over all, the order was right in 84% of the pairs whose measurements differ by over 30%. "}, {"for": ["shear on (0 0 0 1) along [-1 1 0 0]", "shear on (0 0 0 1) along [1 -1 0 0]", "shear on (0 0 0 1) along [2 -1 -1 0]"], "about": "The ideal strength is the first peak of the true stress against the engineering strain, along a path that keeps the cell's periodicity and the symmetry that the load leaves. It is an upper bound for a crystal with no defects, and real ones usually fail far below it. Each functional followed its own path in VASP 6.6.1 (a patched build), but any value of HSE06's is an estimate from a single point. On the cases calculated so far, the main method missed its check against published measurements, most of them taken from abstracts or at second hand: a crystal's lowest limit in shear differed from the stress at an indenter's first pop-in by 38% (1.9 GPa) at the median of 22 crystals, and was the higher in 12, and the order was right in 83% of the pairs whose measurements differ by over 30%. "}], "members": [{"member": "tension along [0 0 0 1]", "r2SCAN+rVV10": 10.0, "rev-vdW-DF2": 12.5, "optB88-vdW": 12.5}, {"member": "tension along [1 0 -1 0]", "note": "In r²SCAN+rVV10 the path becomes unstable at about 12.9% strain and 14.4 GPa, which is 80% of its highest stress, by a soft phonon at q = (0, 0.5, 0.5). Beyond that the crystal would leave this path. It may fail there, or turn into a less symmetric form that carries more, which wasn't followed.", "r2SCAN+rVV10": 22.5, "rev-vdW-DF2": 22.5, "optB88-vdW": 22.5}, {"member": "tension along [2 -1 -1 0]", "note": "In r²SCAN+rVV10 the path becomes unstable at about 14.5% strain and 14.9 GPa, which is 73% of its highest stress, by a soft phonon at Γ. Beyond that the crystal would leave this path. It may fail there, or turn into a less symmetric form that carries more, which wasn't followed.", "r2SCAN+rVV10": 25.0, "rev-vdW-DF2": 23.8, "optB88-vdW": 24.6}, {"member": "shear on (0 0 0 1) along [-1 1 0 0]", "r2SCAN+rVV10": 12.2, "rev-vdW-DF2": 12.1, "optB88-vdW": 12.2}, {"member": "shear on (0 0 0 1) along [1 -1 0 0]", "r2SCAN+rVV10": 8.7, "rev-vdW-DF2": 8.8, "optB88-vdW": 8.8}, {"member": "shear on (0 0 0 1) along [2 -1 -1 0]", "r2SCAN+rVV10": 8.4, "rev-vdW-DF2": 8.7, "optB88-vdW": 8.7}], "agreement": {"margin": 2.0, "all methods": {"on_each_member's_sign": {"agree": 6, "disagree": 0}, "on_each_pair's_order": {"agree": 10, "disagree": 0, "too_close_to_tell": 5}}, "rev-vdW-DF2 against r2SCAN+rVV10": {"on_each_member's_sign": {"agree": 6, "disagree": 0}, "on_each_pair's_order": {"agree": 10, "disagree": 0, "too_close_to_tell": 5}, "mean_difference": 0.267, "mean_absolute_difference_as_percent_of_the_mean_size": 4.8, "mean_absolute_difference_in_changes_between_members_as_percent_of_their_mean_size": 15.6}, "optB88-vdW against r2SCAN+rVV10": {"on_each_member's_sign": {"agree": 6, "disagree": 0}, "on_each_pair's_order": {"agree": 11, "disagree": 0, "too_close_to_tell": 4}, "mean_difference": 0.417, "mean_absolute_difference_as_percent_of_the_mean_size": 3.8, "mean_absolute_difference_in_changes_between_members_as_percent_of_their_mean_size": 12.2}}}]}